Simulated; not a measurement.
{"series": "On bare bixbyite Y₂O₃(111), MCl₃ converts the oxide: one Y atom leaves with Cl ligands, and the rest of the reagent stays", "what_changes": "the central atom M", "about": "These values are gathered from the members' own records, and the series may have further members that aren't given here. A pair of members is compared in the methods that have both. The methods disagree on it if two put it in opposite orders, each by more than any stated margin, and it's otherwise too close to tell if one is within that margin. Signs are counted likewise. A percentage is null where the mean size is within the margin. Agreement between methods doesn't show that they're right.", "quantities": [{"quantity": "the energy of the conversion, in eV", "methods_and_checks": ["A model of a step in thermal atomic layer etching. Materials and reagents are varied systematically, so this pair needn't be a known or workable etch. Each value is the energy of its equation's right side less the left, so a large positive one is a very unfavourable step. What isn't in square brackets is a gas. Each gas is the one written molecule, though some would condense or form dimers, as those of Al and Ga do strongly. A conversion counts from the free reagent and the bare surface, so it includes the binding of all that stays. The merely adsorbed reagent may lie far lower, so a negative value doesn't show that the oxide is etched. Plane-wave PAW DFT, with no zero-point terms. Learned potentials proposed the structures, r²SCAN+rVV10 converged them, and any other method is a single point on those. RPBE has no dispersion term, so can put a state that dispersion binds, as it does a large adsorbed molecule, far too high. This sort of step hasn't been checked against measurements on surfaces. With two or more ligands on the atom, one search alone can miss a far lower form. "], "members": [{"member": "Al", "note": "[surface] + AlCl₃ → [converted surface] + YCl₃.", "r²SCAN+rVV10": 0.62, "HSE06-D3(BJ)": 0.76, "rev-vdW-DF2": 0.64, "RPBE": 0.38, "ωB97M-V": 0.61}, {"member": "B", "note": "[surface] + BCl₃ → [converted surface] + YCl₃. In the converted surface, 2 of the surface's own O have changed site. That state's energy includes this, on which the methods can differ much.", "r²SCAN+rVV10": 0.8, "HSE06-D3(BJ)": 0.94, "rev-vdW-DF2": 0.85, "RPBE": 0.38, "ωB97M-V": 0.87}, {"member": "Ga", "note": "[surface] + GaCl₃ → [converted surface] + YCl₃.", "r²SCAN+rVV10": 1.66, "HSE06-D3(BJ)": 1.84, "rev-vdW-DF2": 1.75, "RPBE": 1.49, "ωB97M-V": 1.71}], "agreement": {"margin": 0.03, "all methods but RPBE": {"on_each_member's_sign": {"agree": 3, "disagree": 0}, "on_each_pair's_order": {"agree": 3, "disagree": 0}}, "all methods": {"on_each_member's_sign": {"agree": 3, "disagree": 0}, "on_each_pair's_order": {"agree": 2, "disagree": 0, "too_close_to_tell": 1}}, "HSE06-D3(BJ) against r²SCAN+rVV10": {"on_each_member's_sign": {"agree": 3, "disagree": 0}, "on_each_pair's_order": {"agree": 3, "disagree": 0}, "mean_difference": 0.153, "mean_absolute_difference_as_percent_of_the_mean_size": 14.9, "mean_absolute_difference_in_changes_between_members_as_percent_of_their_mean_size": 3.8}, "rev-vdW-DF2 against r²SCAN+rVV10": {"on_each_member's_sign": {"agree": 3, "disagree": 0}, "on_each_pair's_order": {"agree": 3, "disagree": 0}, "mean_difference": 0.0533, "mean_absolute_difference_as_percent_of_the_mean_size": 5.2, "mean_absolute_difference_in_changes_between_members_as_percent_of_their_mean_size": 6.7}, "ωB97M-V against r²SCAN+rVV10": {"on_each_member's_sign": {"agree": 3, "disagree": 0}, "on_each_pair's_order": {"agree": 3, "disagree": 0}, "mean_difference": 0.0367, "mean_absolute_difference_as_percent_of_the_mean_size": 4.2, "mean_absolute_difference_in_changes_between_members_as_percent_of_their_mean_size": 7.7}, "RPBE against r²SCAN+rVV10": {"on_each_member's_sign": {"agree": 3, "disagree": 0}, "on_each_pair's_order": {"agree": 2, "disagree": 0, "too_close_to_tell": 1}, "mean_difference": -0.277, "mean_absolute_difference_as_percent_of_the_mean_size": 26.9, "mean_absolute_difference_in_changes_between_members_as_percent_of_their_mean_size": 24.0}}}]}